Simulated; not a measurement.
{"property": "ideal shear strength", "host": "Ge", "host_structure": "diamond-cubic", "load": "shear on (1 1 1) along [1 1 -2]", "guest": "Al on 1 of 16 Ge sites", "cell": "Ge15Al", "series": ["The ideal strength of diamond-cubic Ge in shear on (1 1 1) along [1 1 -2], with a guest on 1 of 16 Ge sites", "The ideal strength of diamond-cubic Ge in shear on (1 1 1) along [1 1 -2], by its share of Al on Ge sites"], "definition": "The crystal's (1 1 1) planes, whose normal is z, are sheared evenly towards [1 1 -2], which is x, with its atoms and the other five stresses relaxed. The guests form an ordered, neutral superlattice, whether or not so much would dissolve. Its planes of guests can set the peak, so a random solution's strength may be quite different. The ideal strength is the first peak of the true stress against the engineering strain, along a path that keeps the cell's periodicity and the symmetry that the load leaves. It is an upper bound for a crystal with no defects, and real ones usually fail far below it.", "method": "r²SCAN, PBEsol and RPBE each relaxed the crystal and followed its own path, in VASP 6.6.1 (a patched build), in a cell of 16 atoms with 216 k-points and Gaussian smearing of 0.1 eV. All values are from plane waves to 600 eV and the PAW datasets Ge_d_GW and Al. Stresses were corrected for the basis's Pulay stress. An optimiser of ours relaxed whatever the load's symmetry leaves free, until what was left should change the stress by about 1% or 0.02 GPa, though a point, even the peak, can be some 6% high where the crystal is about to give way. The highest point was then nudged, within that symmetry, and relaxed again more tightly. A fall of under 2% or 0.1 GPa isn't counted as a peak. The peak is the highest calculated point, so its strain can be off by half a step, and its stress can be about 2% low. HSE06 is a single point at r²SCAN's peak, on 8 k-points. Its stress is the slope of its energy along that path, with r²SCAN's change to the finer mesh added, so it only estimates its own peak. The runs had no spin, and at the highest stress a start from parallel moments found no lower state. With no load, the cell was also relaxed from a shake, which found nothing over 0.015 eV lower. It was then relaxed with each unlike bond of the guest pulled open by 1 Å, which found nothing over 0.01 eV lower. The pure host's path, on its own usual k-mesh, was tested near its highest stress, and further back if it was unstable there. The test took the phonons by finite displacements (Phonopy), at the 16 wavevectors of a supercell of 32 atoms with 64 k-points, and long waves in every direction from the elastic constants under that stress. It misses instabilities at other wavevectors, and any that has healed by that strain. Wavevectors are in the conventional cell's reciprocal vectors. Gaps are those on the k-mesh. There is no spin–orbit coupling, zero-point motion or temperature.", "known_errors": "Values of this sort haven't been checked against measurements. In a sample of cases, a finer k-mesh with less smearing moved most peaks by under 1%, but several metals' by up to 7%. Where a curve pauses, the mesh can also decide whether that pause counts as the first peak, and so change the value severalfold. Single points in a second code, our DFT code, on the same structures gave most peak stresses within 2%, and all over 1 GPa within 6%. Where PBEsol's peak was estimated in the same way as HSE06's, as a test, it missed that functional's own by 1% at the median, but by over 10% in a few cases. With free carriers the first slope is less certain than the peak. On the finer mesh with less smearing it rose by 6% with B in Si, though it didn't move with Si in AlN.", "doubts": ["Some of these results are doubtful; see the notes after them."], "peak_stress_GPa": {"r2SCAN": 6.09, "PBEsol": 4.61, "RPBE": 4.85, "HSE06": 6.07}, "agreement": "The methods span 1.48 GPa, or 27% of their mean size.", "strain_at_the_peak_percent": {"r2SCAN": 28.0, "PBEsol": 24.5, "RPBE": 28.0}, "how_the_path_ends": {"r2SCAN, PBEsol and RPBE": "The stress passes through a smooth peak."}, "earlier_instability": "Whether a distortion that the path forbids sets in earlier wasn't tested. In r²SCAN, in the pure host, no tested phonon or long wave is clearly unstable at a strain of 24.5%, where the stress is 98% of its highest.", "pure_host_peak_stress_on_the_same_k_points_GPa": {"r2SCAN": 6.19, "PBEsol": 4.73, "RPBE": 4.94}, "change_from_the_pure_host_percent": {"r2SCAN": -1.5, "PBEsol": -2.7, "RPBE": -1.9}, "agreement_on_the_change": "A method is within 2 percentage points of zero, so the sign is unsure. The methods span 1.2 percentage points, or 59% of their mean size.", "unstrained_crystal": {"space_group": "F-43m (216)", "conventional_cell_to_which_the_indices_refer_as_a_mean_over_the_supercell": {"r2SCAN": {"a_ang": 5.694}, "PBEsol": {"a_ang": 5.686}, "RPBE": {"a_ang": 5.824}}, "volume_that_the_guest_adds_good_to_about_1_r2SCAN_ang3": 2.2, "structure_r2SCAN": {"cell_ang": [[-2.324, 4.025, 6.573], [-2.324, -4.025, 6.573], [4.648, 0.0, 6.573]], "atoms_ang": ["Ge 0.000 0.000 2.449", "Ge 2.301 0.000 3.303", "Ge 2.339 0.000 5.757", "Ge -1.150 -1.993 3.303", "Ge -1.169 -2.026 5.757", "Ge 1.150 -1.993 6.557", "Ge 1.166 -2.019 9.035", "Ge -1.150 1.993 3.303", "Ge -1.169 2.026 5.757", "Ge 1.150 1.993 6.557", "Ge 1.166 2.019 9.035", "Ge -2.301 0.000 6.557", "Ge -2.331 0.000 9.035", "Ge 0.000 0.000 9.860", "Ge 0.000 0.000 12.332", "Al 0.000 0.000 0.000"]}}, "path_r2SCAN": {"columns": ["strain_percent", "stress_GPa", "energy_meV_per_atom", "volume_change_percent", "strain_along_z_percent", "the_Ge–Ge_bond_that_stretches_most_ang", "gap_eV"], "rows": ["0.0 | 0.0 | 0.0 | 0.0 | 0.0 | 2.454 | 0.0", "1.4 | 0.46 | 0.5 | 0.0 | 0.0 | 2.457 | 0.0", "3.5 | 1.19 | 3.0 | 0.0 | -0.1 | 2.461 | 0.0", "7.0 | 2.29 | 11.9 | 0.0 | 0.0 | 2.47 | 0.0", "10.5 | 3.36 | 26.4 | -0.1 | 0.0 | 2.481 | 0.0", "14.0 | 4.28 | 46.1 | -0.2 | 0.0 | 2.492 | 0.0", "17.5 | 5.1 | 70.5 | -0.5 | -0.1 | 2.501 | 0.0", "21.0 | 5.67 | 98.7 | -0.7 | 0.0 | 2.512 | 0.0", "24.5 | 5.99 | 129.3 | -1.1 | -0.1 | 2.522 | 0.0", "28.0 | 6.09 | 161.0 | -1.6 | -0.2 | 2.531 | 0.0", "31.5 | 6.09 | 193.0 | -2.2 | -0.3 | 2.539 | 0.0", "35.0 | 5.96 | 224.8 | -2.9 | -0.5 | 2.549 | 0.0"]}, "path_PBEsol_strain_percent_and_stress_GPa": "0.0 0.0; 1.4 0.41; 3.5 1.04; 7.0 2.0; 10.5 2.91; 14.0 3.67; 17.5 4.22; 21.0 4.54; 24.5 4.61; 28.0 4.57; 31.5 4.35", "path_RPBE_strain_percent_and_stress_GPa": "0.0 0.0; 1.4 0.39; 3.5 0.98; 7.0 1.9; 10.5 2.78; 14.0 3.53; 17.5 4.14; 21.0 4.58; 24.5 4.84; 28.0 4.85; 31.5 4.73", "at_the_highest_stress_r2SCAN": {"space_group": "Cm (8)", "stresses_xx_yy_zz_yz_xz_xy_GPa_tension_positive": [-0.01, -0.01, -0.01, 0.0, 6.09, 0.0], "bonds_in_the_cell_with_their_lengths_unstrained_and_here_ang": ["1 Ge–Al: 2.45 to 2.53", "4 Ge–Ge: 2.45 to 2.53", "1 Ge–Al: 2.45 to 2.52", "1 Ge–Ge: 2.48 to 2.55", "1 Ge–Ge: 2.47 to 2.53", "3 Ge–Ge: 2.48 to 2.54", "1 Ge–Ge: 2.47 to 2.52", "5 more sets", "2 Ge–Al: 2.45 to 2.44", "4 Ge–Ge: 2.48 to 2.46", "2 Ge–Ge: 2.45 to 2.42"], "structure": {"cell_ang": [[-0.365, 4.184, 6.56], [-0.365, -4.184, 6.56], [6.252, 0.0, 6.56]], "atoms_ang": ["Ge 0.791 0.000 2.414", "Ge 3.108 0.000 3.295", "Ge 3.871 0.000 5.651", "Ge -0.196 -2.059 3.321", "Ge 0.501 -2.081 5.754", "Ge 2.898 -2.059 6.567", "Ge 3.687 -2.079 8.974", "Ge -0.196 2.059 3.321", "Ge 0.501 2.081 5.754", "Ge 2.898 2.059 6.567", "Ge 3.687 2.079 8.974", "Ge -0.400 0.000 6.588", "Ge 0.337 0.000 9.023", "Ge 2.718 0.000 9.874", "Ge 3.452 0.000 12.289", "Al -0.040 0.000 0.029"]}}, "gaps_there_on_HSE06's_mesh_eV": {"HSE06": 0.0, "r2SCAN": 0.0}, "notes_on_the_results": {"doubts": ["HSE06's estimate is rough, since on its coarser k-mesh the same estimate of r²SCAN's own stress is 30% off."]}, "run_times": ["r²SCAN relaxation of the crystal, in VASP, 2 runs (2 atoms): 35 to 154 s each on 16 vCPUs (AMD EPYC).", "r²SCAN relaxations of the crystal with its guest, in VASP, 2 runs (16 atoms): 3,167 to 4,022 s each on 32 vCPUs (AMD EPYC).", "r²SCAN relaxation of the crystal, in VASP (16 atoms): 9,055 s on 32 vCPUs (AMD EPYC).", "r²SCAN relaxations along the path, in VASP, 14 runs (16 atoms): 1,444 to 4,748 s each on 32 vCPUs (AMD EPYC, Intel Xeon).", "r²SCAN relaxations along the path, in VASP, 7 runs (2 atoms): 726 to 1,581 s each on 16 vCPUs (AMD EPYC, Intel Xeon).", "r²SCAN phonons and stiffness of the unstrained crystal, in VASP (32 atoms): 3,230 s on 32 vCPUs (AMD EPYC).", "r²SCAN phonons and stiffness of the strained crystal, in VASP (32 atoms): 5,854 s on 32 vCPUs (Intel Xeon).", "r²SCAN single point at the peak, and a trial of moments, in VASP (16 atoms): 1,605 s on 32 vCPUs (Intel Xeon).", "HSE06 single point at the peak, in VASP (16 atoms): 3,293 s on 32 vCPUs (AMD EPYC).", "r²SCAN single point at the peak, in VASP (16 atoms): 130 s on 32 vCPUs (AMD EPYC).", "PBEsol relaxation of the crystal, in VASP (16 atoms): 183 s on 32 vCPUs (AMD EPYC).", "PBEsol relaxations along the path, in VASP, 6 runs (16 atoms): 1,498 to 5,047 s each on 32 vCPUs (AMD EPYC).", "PBEsol relaxation of the crystal, in VASP (2 atoms): 47 s on 16 vCPUs (AMD EPYC).", "PBEsol relaxations along the path, in VASP (2 atoms): 526 s on 16 vCPUs (AMD EPYC).", "RPBE relaxation of the crystal, in VASP (16 atoms): 1,001 s on 32 vCPUs (Intel Xeon).", "RPBE relaxations along the path, in VASP, 8 runs (16 atoms): 1,970 to 7,154 s each on 32 vCPUs (AMD EPYC, Intel Xeon).", "RPBE relaxation of the crystal, in VASP (2 atoms): 286 s on 16 vCPUs (AMD EPYC).", "RPBE relaxations along the path, in VASP (2 atoms): 551 s on 16 vCPUs (AMD EPYC)."]}